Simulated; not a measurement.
{"property": "the segregation of a surface solute to a step, and its effect on the step's energy", "crystal": "bcc W", "terrace": "(110)", "step": "the step along [1-11]", "guest": "Si", "series": ["Solutes at the step along [1-11] on W(110), by the guest", "Si as a solute at steps, by the surface and its step"], "method": "Plane-wave PAW DFT in VASP 6.6.1, in r²SCAN+rVV10, PBEsol and RPBE, with the datasets Si and W_sv (made for PBE), a cutoff of 400 eV and 0.3 eV of first-order Methfessel–Paxton smearing, from which the energies are extrapolated to none. In rVV10, b is 11.95. PBEsol relaxed the atoms, keeping their symmetry, until no force passed 0.019 eV/Å, with rough real-space projectors and 8 k-points in the whole zone. Each method's energy is a single point on that structure, stretched to the method's own bulk lattice, on 18 k-points in PBEsol and as dense a mesh in the others. The runs have no spin. There is no spin–orbit, zero-point or thermal term. No reconstruction was tried, though some real faces and edges have one. The slab is a (5 4 -1) vicinal face of 69 atoms, about 5 layers thick with its lowest 33 atoms held, whose terraces are 11.6 Å wide. It has one guest in each 8.2 Å along the steps. All sites share that cell and k-mesh, and the single points have a dipole correction.", "definitions": "The guest took the place of one W atom in the top layer: in the terrace's middle, in the step's edge, or in its foot, which is the lower terrace's first bare row. It was also added against the step, where the next row would begin, and in each sort of hollow in the terrace's middle. Those slabs have one more W atom, which is counted at the bulk metal's energy, as if it came from a kink. Deeper sites, kinks and pairs of guests weren't tried, and any of them may lie lower. The binding is the lowest energy in the terrace's middle less the lowest at the step, so a positive one means that the guest gathers at steps. The ratio of occupancies is the Boltzmann factor of that alone, for dilute guests in equilibrium. The change in the step's energy is for moving one guest from the terraces to each 8.2 Å of step. Distances are PBEsol's, with the edge and the terrace's plane taken at the unrelaxed sites, and neighbours' coordinates are along the step, across it towards the lower terrace, and up from the terrace. A change in the work function is from the clean slab's, is converged only to about 0.04 eV, and is left out where a run's density hadn't settled enough for that.", "known_errors": "This method missed our check against 30 observations of whether a guest gathers at steps, which asked it to beat always guessing steps. The sign of r²SCAN+rVV10's binding was right in 27 of the 29 that it was run on, and PBEsol's and RPBE's in 28 of 30, exactly as many as by that guess. Every wrong sign was that of a binding within about 0.06 eV of zero, and r²SCAN+rVV10's for Fe in Pt compared unlike magnetic states. The test is weak: only two of the observed guests stay on terraces, several were seen as rows and not as single atoms, and it doesn't test the binding's size. Those counts are for our usual k-mesh. On a denser one, r²SCAN+rVV10's binding of S on Cu(100) goes from just under zero to 0.02 eV, which makes that sign wrong too. The cell's size is the largest numerical error that we found. In PBEsol tests of guests on Cu, Mo and Ru, terraces about 1.5 times as wide moved the binding by 0.01 to 0.12 eV, which is 5 to 40% of those over 0.1 eV. From five to seven layers, that of Cu in Mo ranged from 0.30 to 0.35 eV. From five to eight, that of In in Cu fell from 0.13 to 0.09 eV, though on a denser k-mesh only from 0.11 to 0.10. Denser meshes moved four guests' bindings by at most 0.02 eV (17%), but that of S on a thinner slab of Cu(100) from 0.03 to 0.06 eV. For 40 guests on Cu and Ag that we chose for their sensitivity to the mesh, one 1.4 times as dense each way as our usual one moved the bindings by a median of 0.03 eV and by at most 0.05 eV, and those over 0.1 eV by 4 to 30%. On Al, a mesh 1.7 times as dense each way as our usual one moved them by up to 0.05 eV, which took that of Ag from 0.25 to 0.20 eV (20%). Relaxing in each method moved those of In and O on Cu, which have no spin, by under 0.01 eV (5%). In r²SCAN+rVV10 it lowered that of Mo in Cu, whose moment differs between methods, by 0.03 eV (19%). Randomly moved starts found no lower site in four cases.", "binding_to_the_step_eV": {"r²SCAN+rVV10": 0.48, "PBEsol": 0.39, "RPBE": 0.39}, "agreement": "The methods agree on its sign, and their range is 22% of their mean.", "energies_relative_to_that_in_the_terrace_eV": {"in the edge": {"r²SCAN+rVV10": -0.48, "PBEsol": -0.39, "RPBE": -0.39}, "in the foot": {"r²SCAN+rVV10": 1.17, "PBEsol": 1.09, "RPBE": 1.04}, "added against the step": {"r²SCAN+rVV10": -0.37, "PBEsol": -0.28, "RPBE": -0.32}, "added on the terrace": {"r²SCAN+rVV10": 0.28, "PBEsol": 0.39, "RPBE": 0.22}}, "lowest_at_the_step": {"r²SCAN+rVV10": "in the edge", "PBEsol": "in the edge", "RPBE": "in the edge"}, "check_of_the_k_mesh": "On the relaxations' mesh, which is about 1.5 times as coarse each way, PBEsol's binding changes by +13 meV (3%), and its energies relative to the terrace by up to 28 meV. The values' own mesh usually errs by much less.", "log10_of_the_ratio_of_the_best_step_site's_occupancy_to_the_best_terrace_site's": {"25 °C": {"r²SCAN+rVV10": 8.2, "PBEsol": 6.6, "RPBE": 6.7}, "200 °C": {"r²SCAN+rVV10": 5.2, "PBEsol": 4.2, "RPBE": 4.2}, "400 °C": {"r²SCAN+rVV10": 3.6, "PBEsol": 2.9, "RPBE": 3.0}}, "change_in_the_step's_energy_at_this_coverage_meV_per_ang": {"r²SCAN+rVV10": -59, "PBEsol": -48, "RPBE": -48}, "clean_step_energy_from_thicker_slabs_meV_per_ang": {"r²SCAN+rVV10": 220, "PBEsol": 209, "RPBE": 180}, "sites": [{"site": 1, "place": "in the terrace", "nearest_atoms": "6 W of the terrace at 2.69 to 3.13 Å and 4 W beneath the surface at 2.76 to 3.17 Å", "above_the_terrace's_plane_ang": 0.0, "energy_relative_to_that_in_the_terrace_eV": {"r²SCAN+rVV10": 0.0, "PBEsol": 0.0, "RPBE": 0.0}, "change_in_the_work_function_eV": {"PBEsol": -0.01}, "neighbours_from_the_guest_ang": ["W -0.90 -2.53 -0.10", "W 0.96 2.51 -0.12", "W -2.72 0.02 -0.09", "W 2.72 0.05 -0.09", "W 0.93 -1.26 -2.27", "W -0.90 1.30 -2.27", "W -1.77 2.52 -0.11", "W -1.79 -1.25 -2.23", "W 1.84 -2.52 -0.08", "W 1.82 1.29 -2.25"]}, {"site": 2, "place": "in the edge", "nearest_atoms": "2 W beneath the surface at 2.59 to 3.05 Å, 2 W of the foot at 2.67 to 2.96 Å, 2 W of the terrace at 2.70 to 3.04 Å and 2 W of the edge at 2.71 to 2.73 Å", "beyond_the_edge_ang": -0.1, "above_the_edge_ang": -0.17, "energy_relative_to_that_in_the_terrace_eV": {"r²SCAN+rVV10": -0.48, "PBEsol": -0.39, "RPBE": -0.39}, "change_in_the_work_function_eV": {"PBEsol": -0.02}, "neighbours_from_the_guest_ang": ["W 0.84 -1.22 -2.13", "W -1.03 1.42 -2.01", "W -0.98 -2.51 0.06", "W -2.71 -0.05 -0.02", "W 2.73 -0.04 -0.01", "W 1.70 1.39 -1.99", "W 1.76 -2.48 0.07", "W -1.88 -1.19 -2.09"]}, {"site": 3, "place": "in the foot", "nearest_atoms": "2 W of the terrace at 2.64 to 2.86 Å, 2 W of the edge at 2.66 to 2.84 Å, 2 W of the foot at 2.68 to 2.81 Å and 3 W beneath the surface at 2.81 to 3.11 Å", "beyond_the_edge_ang": 1.55, "above_the_edge_ang": -1.95, "energy_relative_to_that_in_the_terrace_eV": {"r²SCAN+rVV10": 1.17, "PBEsol": 1.09, "RPBE": 1.04}, "change_in_the_work_function_eV": {"PBEsol": 0.01}, "neighbours_from_the_guest_ang": ["W 1.10 2.37 -0.37", "W 1.15 -1.67 1.72", "W -2.66 -0.23 -0.27", "W -0.78 1.03 -2.49", "W 2.79 -0.23 -0.24", "W -1.59 -1.61 1.72", "W -1.64 2.31 -0.35", "W -0.75 -2.82 -0.32", "W 1.04 -1.52 -2.51", "W 1.94 1.03 -2.50", "W -1.68 -1.52 -2.50"]}, {"site": 4, "place": "added against the step", "nearest_atoms": "2 W of the foot at 2.52 to 2.72 Å, 1 W of the terrace at 2.55 Å and 1 W of the edge at 2.58 Å", "beyond_the_edge_ang": 2.38, "above_the_edge_ang": -0.33, "energy_relative_to_that_in_the_terrace_eV": {"r²SCAN+rVV10": -0.37, "PBEsol": -0.28, "RPBE": -0.32}, "neighbours_from_the_guest_ang": ["W 1.09 -1.12 -1.98", "W -0.78 1.50 -1.91", "W -0.74 -2.47 0.19", "W -1.70 -1.05 -1.85", "W 1.94 1.46 -1.91", "W 2.00 -2.43 0.16"]}, {"site": 5, "place": "added on the terrace", "nearest_atoms": "4 W of the terrace at 2.43 to 2.80 Å", "above_the_terrace's_plane_ang": 1.72, "energy_relative_to_that_in_the_terrace_eV": {"r²SCAN+rVV10": 0.28, "PBEsol": 0.39, "RPBE": 0.22}, "change_in_the_work_function_eV": {"PBEsol": 0.01}, "neighbours_from_the_guest_ang": ["W -0.97 1.33 -1.79", "W 0.96 -1.36 -1.79", "W 1.78 1.25 -1.71", "W -1.78 -1.29 -1.73"]}], "clean_slab_in_PBEsol": {"work_function_eV": 4.7, "atom_of_the_terrace": {"neighbours_within_3.3_ang": 10, "filled_d_states'_centre_relative_to_the_Fermi_level_eV": -2.42}, "atom_of_the_foot": {"neighbours_within_3.3_ang": 12, "filled_d_states'_centre_relative_to_the_Fermi_level_eV": -2.63}, "atom_of_the_edge": {"neighbours_within_3.3_ang": 8, "filled_d_states'_centre_relative_to_the_Fermi_level_eV": -2.23}}, "bulk_lattices_ang": {"r²SCAN+rVV10": {"a": 3.168}, "PBEsol": {"a": 3.156}, "RPBE": {"a": 3.198}}, "run_times": ["r²SCAN+rVV10 fit of a bulk lattice, in VASP (1 atoms): 93 s on 16 vCPUs (AMD EPYC).", "PBEsol fit of a bulk lattice, in VASP (1 atoms): 35 s on 16 vCPUs (AMD EPYC).", "RPBE fit of a bulk lattice, in VASP (1 atoms): 32 s on 16 vCPUs (AMD EPYC).", "PBEsol relaxation of a slab, in VASP (23 atoms): 814 s on 16 vCPUs (AMD EPYC).", "PBEsol relaxation of a slab, in VASP, 5 runs (69 to 70 atoms): 730 to 2,652 s each on 32 vCPUs (AMD EPYC, Intel Xeon).", "PBEsol single point of a slab, in VASP, 7 runs (69 to 70 atoms): 873 to 1,494 s each on 32 vCPUs (AMD EPYC, Intel Xeon).", "r²SCAN+rVV10 single point of a slab, in VASP, 5 runs (69 to 70 atoms): 1,744 to 2,442 s each on 32 vCPUs (AMD EPYC).", "RPBE single point of a slab, in VASP, 5 runs (69 to 70 atoms): 1,070 to 1,691 s each on 32 vCPUs (AMD EPYC, Intel Xeon)."]}